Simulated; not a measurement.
{"formula": "La5Sc5Si6", "space_group": "Amm2", "property": "magnetic ground state among collinear orders", "method": {"name": "r²SCAN", "program": "dft", "known_error": "On metals with no moment on V to Ni or in an f shell in our tests, it told rightly whether a magnet has a net moment or is an antiferromagnet in 4 of 7, gave moments to 7 of 18 that have no magnetic order, and made weak magnets' moments several times too large. Its competing phases and elements may have used any of our builds. Put on one zero, their energies agreed within 0.13 meV per atom in nine of ten, but about one magnetic run in fifty ended in another state."}, "notes": ["The moments are spins alone, and a site's is that within a sphere whose radius is about 0.4 of its atom's shortest bond.", "A label such as La1 counts that element's sites, in the structure's order.", "The polarisation is averaged over about 0.1 eV."], "caution": "Some of these results are doubtful; see the notes after them.", "structure": {"cell": {"a": 6.207, "b": 14.627, "c": 8.703}, "sites": [["La", "2a", 0, 0, 0], ["La", "4d", 0, 0.1267, 0.3872], ["La", "4e", 0.5, 0.1302, 0.1294], ["Sc", "2b", 0.5, 0, 0.5359], ["Sc", "8f", 0.2506, 0.1628, 0.7528], ["Si", "2a", 0, 0, 0.6572], ["Si", "2b", 0.5, 0, 0.8528], ["Si", "4d", 0, 0.2003, 0.0648], ["Si", "4e", 0.5, 0.1848, 0.4666]], "relaxed_in": "r²SCAN", "starting_structure": "a guess, made by putting other elements into another crystal's structure, and relaxing or resizing it with learned potentials"}, "values": {"magnetic_order": "ferromagnetic", "kind_of_order_is_decided_in_this_method": false, "net_moment_μB_per_formula_unit": 4.98, "magnetisation_T": 0.15, "site_moments_μB": {"La1": 0.17, "La2": 0.15, "La3": 0.2, "Sc1": 0.22, "Sc2": 0.3, "Si1": -0.03, "Si2": -0.05, "Si3": -0.05, "Si4": -0.04}, "spin_polarisation_at_fermi_level_percent": 24, "list_of_orders": [{"order": "parallel spins", "energy_meV_per_magnetic_atom": 0}, {"order": "parallel spins (no moment on La and 0.3 μB on only 4/5 of the Sc)", "energy_meV_per_magnetic_atom": 3.4}, {"order": "spins opposed in all of the Sc2–Sc2 pairs at 3.10 Å (no moment on La and 0.2 μB on only 4/5 of the Sc)", "energy_meV_per_magnetic_atom": 5.9}]}, "ground_state": {"method": "r²SCAN", "program": "dft", "energy_above_hull_meV_per_atom": 105}, "notes_on_the_results": {"notes": ["By their coarse meshes of k-points, the list's energies can be several meV off.", "The magnetic order is undecided, since the lowest states are too close to rank with confidence. One of them has a net moment of 1.5 μB per formula unit, and the values are for another. DFT often gives a metal weak moments that the real one lacks, so this one's may not be real.", "This is the lowest state found from 35 collinear starts. The list's distances and energies, per La or Sc atom, are from rougher runs with fewer k-points, on the structure relaxed from parallel spins. With the two compared states relaxed and with the full k-points, the best other state lies 4.8 meV per La or Sc atom higher. The list leaves out further states, from +8.4 up."]}}